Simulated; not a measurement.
{"material": "Pnma LaAsTe(001) on F-43m CuCl(110)", "family": "junctions of semiconductors and insulators", "design": {"substrate": "CuCl", "film": "LaAsTe", "fit": 1}, "method": "One abrupt interface between two stoichiometric slabs in vacuum, at 0 K, with the film strained to the substrate. Indices are on the axes of each space group's standard setting. Each crystal was relaxed beforehand in r²SCAN+rVV10 in VASP. The learned potential PET-MAD ranked its faces and endings, and with D3 chose the arrangement, and but for magnetic metals and some other magnets set the film's thinning and inner displacements and each slab's far face, which DFT holds as they are. r²SCAN+rVV10 in our DFT code (PAW, 480 eV, dipole correction) relaxed up to 6 Å on each side of the interface, and the same atoms of each slab alone, for up to three pairs of endings. The values are those of the pair with the highest work of separation less the cost of its two cuts, which is the potential's less what the bare slabs gain in DFT. Band edges are those of the unstrained bulk crystals in HSE06, plus any spin–orbit shift from r²SCAN in VASP, lined up by the atoms' potentials in each slab's middle, and followed to the interface along any field there.", "check_against_measurements": {"summary": "The valence offsets were compared with published measurements on 103 pairs, whatever face was measured, and the conduction offsets on 40, many of them derived from measured gaps. They were 0.91 and 0.93 eV off (root mean square). Half of the valence offsets were within 0.38 eV, but 19 missed by over 1 eV, and the worst by 3.9 eV. Sorted afterwards, those with a face that is said to be made neutral by a partly filled plane, or with a warning of a field, did no better than predicting no change, and those with a gap of over 6 eV were about 1.2 eV off. The work and the dipole are unchecked. About a fifth of the library was added after this comparison: most of its magnets, ordered alloys and semimetals, every crystal of over 24 atoms, and those with Pr, Nd or a noble gas.", "properties": {"valence offset": {"bar": "missed, with a mean error in a change of 0.92 eV, against a bar of 0.35 and 1.76 for predicting no change", "least_change_taken_as_resolved": "0.95 eV"}, "conduction offset": {"bar": "missed, with a mean error in a change of 0.70 eV, against a bar of 0.35 and 1.42 for predicting no change", "least_change_taken_as_resolved": "0.95 eV"}}}, "known_limit": "Our DFT code often warns that a k-mesh, which is shifted off Γ, lacks the crystal's symmetry. For 107 bulk crystals with that warning, the HSE06 gaps were within 0.1 eV of VASP's. Its effect on the slabs is untested.", "warnings": ["Spin–orbit coupling may close or invert LaAsTe's gap, which these edges don't allow for, so they may be out by a few tenths of an eV.", "Nothing tests how far the two crystals would react in time, or whether this interface could be grown. Other faces, endings or oxygen contents can give very different values."], "caution": "Some of these results are doubtful; see the notes after them.", "substrate": {"formula": "CuCl", "space_group": "F-43m", "lattice_lengths_A": [5.329, 5.329, 5.329], "face": "(110)", "cells_in_the_ending": 1, "outer_planes_before_relaxing": "CuCl, CuCl at 1.9 Å", "on_the_relaxed_bare_face": "each element's outermost atom lies at a depth of 0.0 Å for Cl and 1.1 Å for Cu", "hse06_gap_eV": 2.36, "r2scan_rvv10_gap_without_spin_orbit_coupling_eV": 0.94, "spin_orbit_coupling_included": true, "bare_ionisation_energy_eV": 5.85, "bare_electron_affinity_eV": 3.49}, "film": {"formula": "LaAsTe", "space_group": "Pnma", "lattice_lengths_A": [7.898, 4.183, 10.36], "face": "(001)", "cells_in_the_ending": 1, "outer_planes_before_relaxing": "LaTe, As at 1.2 Å, As at 2.0 Å", "on_the_relaxed_bare_face": "each element's outermost atom lies at a depth of 0.0 Å for Te, 0.5 Å for La and 1.1 Å for As", "note": "The lattice lengths are the unstrained crystal's, and the bare levels the strained film's.", "hse06_gap_eV": 0.46, "r2scan_rvv10_gap_without_spin_orbit_coupling_eV": 0.27, "spin_orbit_coupling_included": true, "bare_ionisation_energy_eV": 4.25, "bare_electron_affinity_eV": 3.79}, "fit": "3 cells of LaAsTe(001) on 5 of CuCl(110), with [1-10] along [1-11], in 100.4 Å² and 210 atoms; the film is strained by +3.3% and −1.9% in the plane and −0.3% along its normal", "values": {"valence_offset_eV": 0.62, "conduction_offset_eV": -1.29, "work_of_separation_J_per_m2": 1.14, "shortest_distance_across_A": 2.33, "interface_dipole_eV": -0.99, "alignment": "straddling (type I), with the lower conduction edge in LaAsTe and the higher valence edge in LaAsTe"}, "standard_errors": {"valence_offset_eV": 0.2, "conduction_offset_eV": 0.2, "interface_dipole_eV": 0.2}, "definitions": {"valence_offset_eV": "The film's valence edge less the substrate's.", "conduction_offset_eV": "The film's conduction edge less the substrate's.", "work_of_separation_J_per_m2": "The energy to part the interface into two relaxed slabs, with the film still strained.", "shortest_distance_across_A": "The shortest distance between an atom of the substrate and one of the film.", "interface_dipole_eV": "How far joining raises the film's levels against the substrate's, from where a common vacuum level puts them.", "standard_errors": "Rough allowances for tied endings, a field in a slab, charge in r²SCAN's bands or a semimetal's gap on the k-mesh. They aren't statistical, and leave out the method's own error."}, "search": ["the learned potential PET-MAD, with D3's dispersion, relaxed 32 placings, and has a work of separation of 1.14 J/m² for this one", "CuCl ends, before relaxing and in one cell of its face, in CuCl, CuCl at 1.9 Å", "LaAsTe ends, before relaxing and in one cell of its face, in LaTe, As at 1.2 Å, As at 2.0 Å"], "other_endings": [], "bonding": "shortest distance across 2.33 Å (As–Cu, the film's atom first); contacts within 1.17 times their covalent radii and 0.7 Å of both atoms' shortest: As–Cu 3.0 per nm² at 2.33–2.55 Å, Te–Cu 9.0 per nm² at 2.52–2.70 Å, La–Cl 8.0 per nm² at 2.74–3.40 Å, La–Cu 1.0 per nm² at 3.31 Å", "structure": {"cell_A": [[-7.537, 5.329, 0.0], [-3.768, -10.658, 0.0], [0.0, 0.0, 60.48]], "symbols": "Cu Cl Cu Cl Cu Cl Cu Cl Cu Cl Cu Cl Cu Cl Cu Cl Cu Cl Cu Cl Cu Cl Cu Cl Cu Cl Cu Cl Cu Cl Cu Cl Cu Cl Cu Cl Cu Cl Cu Cl Cu Cl Cu Cl Cu Cl Cu Cl Cu Cl Cu Cl Cu Cl Cu Cl Cu Cl Cu Cl Cu Cl Cu Cl Cu Cl Cu Cl Cu Cl Cu Cl Cu Cl Cu Cl Cu Cl Cu Cl Cu Cl Cu Cl Cu Cl Cu Cl Cu Cl Cu Cl Cu Cl Cu Cl Cu Cl Cu Cl Cu Cl Cu Cl Cu Cl Cu Cl Cu Cl Cu Cl Cu Cl Cu Cl Cu Cl Cu Cl La Te As As Te La La Te As As Te La La Te As As Te La La Te As As Te La La Te As As Te La La Te As As Te La La Te As As Te La La Te As As Te La La Te As As Te La La Te As As Te La La Te As As Te La La Te As As Te La La Te As As Te La La Te As As Te La La Te As As Te La", "substrate_atoms": 120, "positions_from_the_learned_potential_A": [[-5.64, -2.46, 7.83], [-7.52, -1.71, 6.76], [-7.52, -6.18, 8.8], [-5.65, -4.49, 8.9], [-5.66, -2.79, 10.37], [-7.54, -1.55, 10.93], [-7.54, -5.33, 12.62], [-5.65, -4.0, 12.62], [-5.65, -2.66, 14.51], [-7.54, -1.33, 14.51], [-7.54, -5.33, 16.39], [-5.65, -4.0, 16.39], [-5.65, -2.66, 18.27], [-7.54, -1.33, 18.27], [-7.54, -5.33, 20.16], [-5.65, -4.0, 20.16], [-5.65, -2.66, 22.04], [-7.54, -1.33, 22.04], [-7.48, -4.46, 25.24], [-5.63, -4.03, 23.96], [-6.22, -2.31, 25.15], [-7.36, -0.83, 26.27], [-7.22, -2.57, 27.73], [-5.58, -5.41, 27.56], [-5.64, 2.87, 7.83], [-7.52, 3.62, 6.76], [-7.52, -0.85, 8.8], [-5.65, 0.84, 8.9], [-5.66, 2.54, 10.37], [-7.54, 3.78, 10.93], [-7.54, 0.0, 12.62], [-5.65, 1.33, 12.62], [-5.65, 2.66, 14.51], [-7.54, 4.0, 14.51], [-7.54, 0.0, 16.39], [-5.65, 1.33, 16.39], [-5.65, 2.66, 18.27], [-7.54, 4.0, 18.27], [-7.54, 0.0, 20.16], [-5.65, 1.33, 20.16], [-5.65, 2.66, 22.04], [-7.54, 4.0, 22.04], [-7.8, -0.31, 24.04], [-5.76, 1.19, 23.85], [-6.12, 3.06, 25.02], [-7.72, 4.14, 26.19], [-5.64, -1.47, 29.29], [-5.51, 1.73, 27.87], [-1.87, -2.46, 7.83], [-3.76, -1.71, 6.76], [-3.75, -6.18, 8.8], [-1.88, -4.49, 8.9], [-1.89, -2.79, 10.37], [-3.77, -1.55, 10.93], [-3.77, -5.33, 12.62], [-1.88, -4.0, 12.62], [-1.88, -2.66, 14.51], [-3.77, -1.33, 14.51], [-3.77, -5.33, 16.39], [-1.88, -4.0, 16.39], [-1.88, -2.66, 18.27], [-3.77, -1.33, 18.27], [-3.77, -5.33, 20.16], [-1.88, -4.0, 20.16], [-1.88, -2.66, 22.04], [-3.77, -1.33, 22.04], [-2.88, -5.66, 23.91], [-1.74, -3.79, 24.03], [-2.13, -1.83, 27.33], [-3.94, -1.36, 25.86], [-9.39, -3.18, 29.15], [-1.89, -4.15, 27.69], [-5.64, -7.79, 7.83], [-7.52, -7.04, 6.76], [-3.75, -0.85, 8.8], [-1.88, 0.84, 8.9], [-5.66, -8.12, 10.37], [-7.54, -6.88, 10.93], [-3.77, 0.0, 12.62], [-5.65, -9.33, 12.62], [-5.65, -7.99, 14.51], [-7.54, -6.66, 14.51], [-3.77, 0.0, 16.39], [-1.88, 1.33, 16.39], [-5.65, -7.99, 18.27], [-7.54, -6.66, 18.27], [-3.77, 0.0, 20.16], [-1.88, 1.33, 20.16], [-5.65, -7.99, 22.04], [-7.54, -6.66, 22.04], [-3.77, 0.03, 24.07], [-1.83, 1.15, 23.8], [-5.72, -7.69, 25.15], [-7.76, -6.78, 25.58], [-3.96, -0.05, 27.84], [-5.92, -8.88, 27.37], [-9.41, -2.46, 7.83], [-3.76, -7.04, 6.76], [-7.52, 4.48, 8.8], [-9.41, -4.49, 8.9], [-9.42, -2.79, 10.37], [-3.77, -6.88, 10.93], [0.0, 0.0, 12.62], [-9.42, -4.0, 12.62], [-9.42, -2.66, 14.51], [-3.77, -6.66, 14.51], [-3.77, -10.66, 16.39], [-9.42, -4.0, 16.39], [-9.42, -2.66, 18.27], [-3.77, -6.66, 18.27], [0.0, 0.0, 20.16], [-9.42, -4.0, 20.16], [-9.42, -2.66, 22.04], [-3.77, -6.66, 22.04], [-7.48, 5.01, 24.12], [-9.41, -4.26, 23.65], [-9.1, -2.36, 24.92], [-3.63, -6.88, 25.6], [-1.58, 0.32, 29.01], [-9.03, -3.87, 26.93], [-3.62, -9.62, 53.13], [-8.32, -5.37, 53.72], [-5.06, 1.96, 52.51], [-2.59, -7.13, 51.57], [-10.72, -5.15, 50.2], [-7.72, -6.42, 50.46], [-9.6, -2.8, 48.4], [-5.14, 2.1, 48.35], [-8.25, -5.38, 47.19], [-10.74, -5.03, 46.39], [-2.55, -7.18, 45.23], [-5.63, 3.05, 45.18], [-3.74, -9.39, 43.24], [-8.21, -5.41, 43.18], [-5.09, 2.08, 42.03], [-2.6, -7.16, 41.22], [-10.79, -5.0, 40.07], [-7.72, -6.35, 40.01], [-9.6, -2.8, 38.07], [-5.14, 2.1, 38.02], [-8.25, -5.38, 36.86], [-10.74, -5.03, 36.06], [-2.55, -7.18, 34.9], [-5.63, 3.05, 34.85], [-3.72, -9.42, 32.87], [-8.17, -5.46, 32.84], [-5.05, 2.05, 31.64], [-2.61, -7.18, 30.9], [-10.52, -5.37, 29.82], [-7.5, -6.92, 28.99], [-3.62, -0.73, 53.13], [-0.78, -1.82, 53.72], [-8.82, 0.18, 52.51], [-2.59, 1.75, 51.57], [-3.19, -1.6, 50.2], [-7.72, 2.46, 50.46], [-2.06, 0.75, 48.4], [-8.9, 0.32, 48.35], [-0.72, -1.83, 47.19], [-3.2, -1.47, 46.39], [-2.55, 1.7, 45.23], [-1.86, -4.06, 45.18], [-3.74, -0.5, 43.24], [-0.67, -1.85, 43.18], [-8.86, 0.3, 42.03], [-2.6, 1.72, 41.22], [-3.25, -1.45, 40.07], [-7.72, 2.53, 40.01], [-2.06, 0.75, 38.07], [-8.9, 0.32, 38.02], [-0.72, -1.83, 36.86], [-3.2, -1.47, 36.06], [-2.55, 1.7, 34.9], [-1.86, -4.06, 34.85], [-3.75, -0.5, 32.96], [-8.2, 3.43, 32.84], [-8.86, 0.22, 31.68], [-2.54, 1.68, 30.91], [-3.16, -1.54, 29.79], [-7.67, 2.32, 29.68], [-7.39, -2.51, 53.13], [-4.55, -3.6, 53.72], [-5.06, -6.92, 52.51], [-6.36, -0.02, 51.57], [-6.96, -3.38, 50.2], [-3.95, -4.65, 50.46], [-5.83, -1.02, 48.4], [-5.14, -6.78, 48.35], [-4.48, -3.61, 47.19], [-6.97, -3.25, 46.39], [-6.32, -0.08, 45.23], [-5.63, -5.83, 45.18], [-7.51, -2.28, 43.24], [-4.44, -3.63, 43.18], [-5.09, -6.8, 42.03], [-6.37, -0.05, 41.22], [-7.02, -3.23, 40.07], [-3.95, -4.58, 40.01], [-5.83, -1.02, 38.07], [-5.14, -6.78, 38.02], [-4.48, -3.61, 36.86], [-6.97, -3.25, 36.06], [-6.32, -0.08, 34.9], [-5.63, -5.83, 34.85], [-7.52, -2.31, 32.99], [-4.4, -3.64, 32.85], [-5.16, -6.86, 31.56], [-6.36, -0.06, 31.03], [-6.95, -3.54, 30.01], [-3.94, -4.69, 29.65]], "relaxed_positions_A": [[-5.64, -2.46, 7.83], [-7.52, -1.71, 6.76], [-7.52, -6.18, 8.8], [-5.65, -4.49, 8.9], [-5.66, -2.79, 10.37], [-7.54, -1.55, 10.93], [-7.54, -5.33, 12.62], [-5.65, -4.0, 12.62], [-5.65, -2.66, 14.51], [-7.54, -1.33, 14.51], [-7.54, -5.33, 16.39], [-5.65, -4.0, 16.39], [-5.65, -2.66, 18.27], [-7.54, -1.33, 18.27], [-7.54, -5.33, 20.16], [-5.65, -4.0, 20.16], [-5.65, -2.66, 22.04], [-7.54, -1.33, 22.04], [-7.56, -4.43, 25.09], [-5.62, -3.99, 23.98], [-6.33, -2.26, 25.12], [-7.25, -0.7, 26.33], [-7.33, -2.43, 27.77], [-5.38, -5.54, 27.64], [-5.64, 2.87, 7.83], [-7.52, 3.62, 6.76], [-7.52, -0.85, 8.8], [-5.65, 0.84, 8.9], [-5.66, 2.54, 10.37], [-7.54, 3.78, 10.93], [-7.54, 0.0, 12.62], [-5.65, 1.33, 12.62], [-5.65, 2.66, 14.51], [-7.54, 4.0, 14.51], [-7.54, 0.0, 16.39], [-5.65, 1.33, 16.39], [-5.65, 2.66, 18.27], [-7.54, 4.0, 18.27], [-7.54, 0.0, 20.16], [-5.65, 1.33, 20.16], [-5.65, 2.66, 22.04], [-7.54, 4.0, 22.04], [-7.77, -0.35, 24.1], [-5.76, 1.21, 23.86], [-6.05, 3.07, 25.1], [-7.7, 4.11, 26.23], [-5.67, -1.47, 29.29], [-5.48, 1.8, 27.91], [-1.87, -2.46, 7.83], [-3.76, -1.71, 6.76], [-3.75, -6.18, 8.8], [-1.88, -4.49, 8.9], [-1.89, -2.79, 10.37], [-3.77, -1.55, 10.93], [-3.77, -5.33, 12.62], [-1.88, -4.0, 12.62], [-1.88, -2.66, 14.51], [-3.77, -1.33, 14.51], [-3.77, -5.33, 16.39], [-1.88, -4.0, 16.39], [-1.88, -2.66, 18.27], [-3.77, -1.33, 18.27], [-3.77, -5.33, 20.16], [-1.88, -4.0, 20.16], [-1.88, -2.66, 22.04], [-3.77, -1.33, 22.04], [-2.84, -5.66, 23.97], [-1.71, -3.81, 24.01], [-2.13, -1.76, 27.38], [-3.93, -1.34, 25.91], [-9.4, -3.13, 29.13], [-1.86, -4.14, 27.76], [-5.64, -7.79, 7.83], [-7.52, -7.04, 6.76], [-3.75, -0.85, 8.8], [-1.88, 0.84, 8.9], [-5.66, -8.12, 10.37], [-7.54, -6.88, 10.93], [-3.77, 0.0, 12.62], [-5.65, -9.33, 12.62], [-5.65, -7.99, 14.51], [-7.54, -6.66, 14.51], [-3.77, 0.0, 16.39], [-1.88, 1.33, 16.39], [-5.65, -7.99, 18.27], [-7.54, -6.66, 18.27], [-3.77, 0.0, 20.16], [-1.88, 1.33, 20.16], [-5.65, -7.99, 22.04], [-7.54, -6.66, 22.04], [-3.84, -0.07, 24.04], [-1.87, 1.1, 23.77], [-5.74, -7.74, 25.14], [-7.72, -6.72, 25.63], [-3.92, 0.02, 27.85], [-5.95, -8.88, 27.35], [-9.41, -2.46, 7.83], [-3.76, -7.04, 6.76], [-7.52, 4.48, 8.8], [-9.41, -4.49, 8.9], [-9.42, -2.79, 10.37], [-3.77, -6.88, 10.93], [0.0, 0.0, 12.62], [-9.42, -4.0, 12.62], [-9.42, -2.66, 14.51], [-3.77, -6.66, 14.51], [-3.77, -10.66, 16.39], [-9.42, -4.0, 16.39], [-9.42, -2.66, 18.27], [-3.77, -6.66, 18.27], [0.0, 0.0, 20.16], [-9.42, -4.0, 20.16], [-9.42, -2.66, 22.04], [-3.77, -6.66, 22.04], [-7.54, 4.98, 24.16], [-9.45, -4.38, 23.56], [-9.11, -2.42, 24.73], [-3.63, -6.99, 25.52], [-1.61, 0.31, 29.03], [-8.98, -3.82, 26.86], [-3.59, -9.65, 53.17], [-8.29, -5.41, 53.76], [-5.03, 1.92, 52.55], [-2.56, -7.17, 51.62], [-10.7, -5.19, 50.24], [-7.69, -6.46, 50.5], [-9.57, -2.84, 48.44], [-5.11, 2.06, 48.39], [-8.23, -5.42, 47.23], [-10.71, -5.06, 46.43], [-2.53, -7.22, 45.27], [-5.6, 3.01, 45.22], [-3.72, -9.42, 43.28], [-8.18, -5.44, 43.22], [-5.07, 2.04, 42.07], [-2.57, -7.2, 41.27], [-10.76, -5.04, 40.11], [-7.69, -6.39, 40.05], [-9.57, -2.84, 38.11], [-5.11, 2.06, 38.06], [-8.23, -5.42, 36.9], [-10.71, -5.06, 36.1], [-2.53, -7.22, 34.94], [-5.6, 3.01, 34.89], [-3.69, -9.47, 32.93], [-8.13, -5.52, 32.84], [-5.04, 2.09, 31.71], [-2.55, -7.21, 30.98], [-10.54, -5.29, 29.82], [-7.44, -6.86, 29.02], [-3.59, -0.77, 53.17], [-0.75, -1.86, 53.76], [-8.8, 0.15, 52.55], [-2.56, 1.72, 51.62], [-3.16, -1.64, 50.24], [-7.69, 2.42, 50.5], [-2.04, 0.71, 48.44], [-8.88, 0.29, 48.39], [-0.69, -1.87, 47.23], [-3.18, -1.51, 46.43], [-2.53, 1.66, 45.27], [-1.83, -4.1, 45.22], [-3.72, -0.54, 43.28], [-0.64, -1.89, 43.22], [-8.83, 0.26, 42.07], [-2.57, 1.68, 41.27], [-3.22, -1.49, 40.11], [-7.69, 2.49, 40.05], [-2.04, 0.71, 38.11], [-8.88, 0.29, 38.06], [-0.69, -1.87, 36.9], [-3.18, -1.51, 36.1], [-2.53, 1.66, 34.94], [-1.83, -4.1, 34.89], [-3.73, -0.52, 33.0], [-8.18, 3.4, 32.87], [-8.85, 0.26, 31.77], [-2.53, 1.69, 30.96], [-3.21, -1.5, 29.84], [-7.65, 2.38, 29.73], [-7.36, -2.55, 53.17], [-4.52, -3.63, 53.76], [-5.03, -6.96, 52.55], [-6.33, -0.06, 51.62], [-6.93, -3.41, 50.24], [-3.92, -4.68, 50.5], [-5.81, -1.06, 48.44], [-5.11, -6.82, 48.39], [-4.46, -3.65, 47.23], [-6.94, -3.29, 46.43], [-6.3, -0.12, 45.27], [-5.6, -5.87, 45.22], [-7.48, -2.32, 43.28], [-4.41, -3.67, 43.22], [-5.07, -6.84, 42.07], [-6.34, -0.09, 41.27], [-6.99, -3.27, 40.11], [-3.92, -4.62, 40.05], [-5.81, -1.06, 38.11], [-5.11, -6.82, 38.06], [-4.46, -3.65, 36.9], [-6.94, -3.29, 36.1], [-6.3, -0.12, 34.94], [-5.6, -5.87, 34.89], [-7.49, -2.35, 33.01], [-4.39, -3.65, 32.89], [-5.1, -6.84, 31.69], [-6.36, -0.08, 31.06], [-6.96, -3.57, 29.99], [-3.89, -4.65, 29.76]], "largest_force_eV_per_A": 0.026}, "notes_on_the_results": {"warnings": ["The slab of LaAsTe carries a field, by which its levels are put 0.20 eV lower at the interface than in its middle. The values are less sure for that.", "In r²SCAN's narrower gaps the two crystals' bands overlap, so charge that passes between them may make the offsets too small.", "The joined cell has rearranged, moving an atom of Cu in CuCl by 3.9 Å, and another search could end elsewhere.", "The crystals have begun to react or mix, and the values include that. These atoms have lost at least half of their shortest bonds to their own crystal, and are bonded to the other: 3 Cl of CuCl (from Cu to La), 2 Cu of CuCl (from Cl to As) and 1 Cu of CuCl (from Cl to Te)."]}, "run_times": ["structure search with the learned potential PET-MAD and D3 (210 atoms): 524 s on 16 vCPUs (AMD EPYC).", "r²SCAN+rVV10 potentials and edges of a bulk crystal in our DFT code, 2 runs (2 to 12 atoms): 4 to 10 s each on 16 vCPUs (AMD EPYC, Intel Xeon).", "HSE06 band edges of a bulk crystal in our DFT code, 2 runs (2 to 12 atoms): 5 to 24 s each on 16 vCPUs (AMD EPYC).", "r²SCAN+rVV10 relaxation of a slab in our DFT code, 3 runs (90 to 210 atoms): 89 to 1,534 s each on 16 vCPUs (AMD EPYC, Intel Xeon).", "r²SCAN+rVV10 single point of a slab in our DFT code, 3 runs (90 to 210 atoms): 143 to 865 s each on 16 vCPUs (AMD EPYC, Intel Xeon)."]}